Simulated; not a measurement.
{"formula": "TaNi12Si3", "space_group": "P4/mmm", "property": "orbital make-up of the electronic states", "method": {"name": "r²SCAN, with Löwdin's projections of the states", "program": "our DFT code", "known_error": "In our tests on 61 crystals, our DFT code and VASP agreed within 0.05 eV on a centre and 1 point on a share nine times in ten, but another choice of orbitals often changes a share by 10 to 60% of itself, and typically moves a centre by 0.1 eV, or by 0.3 for an early metal's d and 0.7 for a metal's p."}, "notes": ["Our DFT code projects the states on free atoms' orbitals, made orthogonal by Löwdin's method, and our own script averages over energy, so counts and shares are approximate.", "A shell's centre is the mean energy of the middle 80% of its filled states, over all its element's atoms, and its marks are the means around their 10% and 90% points. Its count includes its share of the bonds, so a formally empty shell has one too.", "Energies are from the Fermi level, and states are counted down to −12 eV, or −17 for Ta 5d and Si 3p. A shell may have gaps between its marks, so its centre is a mean and needn't be a level. Weight in a distant band can pull a mark far out, and the centre too.", "Densities of states are of both spins, and are converged to about 5%, except beside narrow peaks and in dips. Those at the Fermi level are averaged over about 0.1 eV, so beside a steep edge they take in its tail.", "The rest of the states lies in shells that aren't named, such as most elements' outer s, or in no orbital, as between the atoms. Most metals' empty p shells aren't projected on, so their neighbours' counts and shares take in part of that weight.", "These states are calculated without spin–orbit coupling, which would split Ta 5d."], "structure": {"cell": {"a": 3.522, "c": 13.948}, "sites": [["Ta", "1a", 0, 0, 0], ["Ni", "1c", 0.5, 0.5, 0], ["Ni", "1d", 0.5, 0.5, 0.5], ["Ni", "2h", 0.5, 0.5, 0.2549], ["Ni", "4i", 0, 0.5, 0.1326], ["Ni", "4i", 0, 0.5, 0.3775], ["Si", "1b", 0, 0, 0.5], ["Si", "2g", 0, 0, 0.2583]], "relaxed_in": "r²SCAN", "starting_structure": "a guess, made by putting other elements into a known structure and scaling its cell"}, "values": {"filled_shells": {"Ta 5d": {"electrons_per_atom": 4.1, "centre_eV": -4.08, "lower_mark_eV": -6.0, "upper_mark_eV": -1.8}, "Ni 3d": {"electrons_per_atom": 8.9, "centre_eV": -2.43, "lower_mark_eV": -4.5, "upper_mark_eV": -0.9}, "Si 3p": {"electrons_per_atom": 3.0, "centre_eV": -5.24, "lower_mark_eV": -7.8, "upper_mark_eV": -2.3}}, "states_at_the_fermi_level_per_eV_per_atom": 0.21, "mean_states_per_eV_per_atom_in_ranges_from_the_fermi_level": {"−1.5 to 0 eV": 1.26, "−0.3 to 0 eV": 0.31, "0 to 0.3 eV": 0.32, "0 to 1.5 eV": 0.55}, "shares_at_the_fermi_level_percent": {"Ni 3d": 76, "Si 3p": 16, "Ta 5d": 3, "the rest": 5}, "states_at_the_fermi_level_per_eV_per_atom_of_its_element": {"Ta 5d": 0.099, "Ni 3d": 0.21, "Si 3p": 0.18}}, "ground_state": {"method": "r²SCAN", "program": "our DFT code", "energy_above_hull_meV_per_atom": 10, "magnetic_order": "none"}, "notes_on_the_results": {"notes": ["Within 1.5 eV of the Fermi level the density of states, per eV and atom and averaged over about 0.1 eV, is highest (2.81) at the lower end of that range. Within 1.5 eV of the Fermi level it is lowest (0.21) at −0.05 eV."]}, "run_times": {"this_property": ["Our DFT code, r²SCAN single point with density of states (16 atoms, 300 k-points, 1,805-point k-mesh for the density of states): 39 s on 16 vCPUs (Intel Xeon)."]}}